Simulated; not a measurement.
{"material": "Fm-3m Co₂MnSn(110) on Imma Zn₂SnO₄(010) [spinel (110)]", "family": "metals on semiconductors and insulators", "design": {"substrate": "Zn2SnO4", "film": "Co2MnSn", "fit": 1}, "method": "One abrupt interface between two stoichiometric slabs in vacuum, at 0 K, with the film strained to the substrate. Indices are on the axes of each space group's standard setting. Each crystal was relaxed beforehand in r²SCAN+rVV10 in VASP. The learned potential PET-MAD ranked its faces and endings, and with D3 chose the arrangement, and but for magnetic metals and some other magnets set the film's thinning and inner displacements and each slab's far face, which DFT holds as they are. r²SCAN+rVV10 in our DFT code (PAW, 480 eV, dipole correction) relaxed up to 6 Å on each side of the interface, and the same atoms of each slab alone, for up to three pairs of endings. The values are those of the pair with the highest work of separation less the cost of its two cuts, which is the potential's less what the bare slabs gain in DFT. Band edges are those of the unstrained bulk crystals in HSE06, plus any spin–orbit shift from r²SCAN in VASP, lined up by the atoms' potentials in each slab's middle, and followed to the interface along any field there.", "check_against_measurements": {"summary": "The barriers were compared with published measurements on 249 pairs, whatever face was measured and with a pair's two barriers related by its measured gap, and were 0.45 eV off for electrons and 0.53 for holes (root mean square), with the largest misses on wide gaps. Their differences between two substrates under one metal beat predicting none, though for electrons only narrowly without the gaps of over 5 eV, but those between two metals on one substrate didn't: they were 0.44 eV off against 0.38, though 70% of those measured at 0.2 eV or more had the right sign. The works were compared with those of 62 pairs, mostly from liquid drops on ceramics or glass and then raised by 28% (the median by which the solid metals' calculated surface energies exceed their liquids' measured surface tensions), and were 0.76 J/m² too high on average, most of all on nitrides, SiC and diamond, and their differences were worse than predicting none (1.04 against 0.54 J/m²). The dipole is unchecked. Where two metals' barriers were calculated to differ by 0.65 eV or more, the measured difference was typically a third of that, so a ranking of metals is the calculation's, and may not hold in real contacts. The 25 electron barriers that were calculated at 0.6 eV or less, with 1.5 eV or more for holes, were 0.5 eV too low on average. About a fifth of the library was added after this comparison: most of its magnets, ordered alloys and semimetals, every crystal of over 24 atoms, and those with Pr, Nd or a noble gas. Eleven electron barriers with those metals, seven of them Cr's, were then 0.77 eV off, or 0.43 without Cr on BN, which was 2.2 eV too low. Three more were stopped unfinished.", "properties": {"electron barrier": {"bar": "missed, with an error in a change of substrate of 0.63 eV, against a bar of 0.40 and 1.31 for predicting no change", "least_change_taken_as_resolved": "0.65 eV"}, "hole barrier": {"bar": "missed, with an error in a change of substrate of 0.80 eV, against a bar of 0.40 and 1.71 for predicting no change", "least_change_taken_as_resolved": "0.8 eV"}}, "failed": {"a barrier's change between two metals on one substrate": "an error of 0.44 eV, against a bar of 0.40 and 0.38 for predicting no change", "work of separation": "an error in a change of 1.04 J/m², against a bar of 0.45 and 0.54 for predicting no change"}}, "known_limit": "Against measurements of liquid metals on crystals with a gap, this method's works of separation did worse than predicting no change. They are those of ideal, clean faces, and can be many times the measured ones, above all on diamond, SiC and nitrides. Our DFT code often warns that a k-mesh, which is shifted off Γ, lacks the crystal's symmetry. For 107 bulk crystals with that warning, the HSE06 gaps were within 0.1 eV of VASP's. Its effect on the slabs is untested.", "warnings": ["r²SCAN often makes a magnetic metal's moments too large, as it may Co₂MnSn's.", "Zn₂SnO₄ is a small ordered cell, which stands for a crystal whose mixed atoms are usually disordered. Its gap and band edges may differ from a random one's by a few tenths of an eV.", "Nothing tests how far the two crystals would react in time, or whether this interface could be grown. Other faces, endings or oxygen contents can give very different values."], "caution": "Some of these results are doubtful; see the notes after them.", "substrate": {"formula": "Zn2SnO4", "space_group": "Imma", "lattice_lengths_A": [5.984, 6.236, 8.66], "face": "(010)", "cells_in_the_ending": 1, "outer_planes_before_relaxing": "Sn₂O₄, Zn₄O₄ at 1.7 Å", "on_the_relaxed_bare_face": "each element's outermost atom lies at a depth of 0.0 Å for O, 0.2 Å for Sn and 1.5 Å for Zn", "hse06_gap_eV": 2.82, "r2scan_rvv10_gap_without_spin_orbit_coupling_eV": 1.53, "spin_orbit_coupling_included": true, "bare_ionisation_energy_eV": 7.07, "bare_electron_affinity_eV": 4.26}, "film": {"formula": "Co2MnSn", "space_group": "Fm-3m", "lattice_lengths_A": [5.935, 5.935, 5.935], "face": "(110)", "cells_in_the_ending": 1, "outer_planes_before_relaxing": "Co₂MnSn, Co₂MnSn at 2.1 Å", "on_the_relaxed_bare_face": "each element's outermost atom lies at a depth of 0.0 Å for Sn, 0.1 Å for Co and 0.2 Å for Mn", "note": "The lattice lengths are the unstrained crystal's, and the bare levels the strained film's.", "bare_work_function_eV": 4.55}, "fit": "2 cells of Co₂MnSn(110) on 1 of Zn₂SnO₄(010), with [001] along [100], in 51.8 Å² and 160 atoms; the film is strained by +3.2% and +0.8% in the plane and −2.2% along its normal", "values": {"electron_barrier_eV": 0.37, "hole_barrier_eV": 2.44, "work_of_separation_J_per_m2": 2.15, "shortest_distance_across_A": 1.94, "interface_dipole_eV": -0.08}, "standard_errors": {"electron_barrier_eV": 0.2, "hole_barrier_eV": 0.2, "interface_dipole_eV": 0.2}, "definitions": {"electron_barrier_eV": "The substrate's conduction edge less the Fermi level.", "hole_barrier_eV": "The Fermi level less the substrate's valence edge.", "work_of_separation_J_per_m2": "The energy to part the interface into two relaxed slabs, with the film still strained.", "shortest_distance_across_A": "The shortest distance between an atom of the substrate and one of the film.", "interface_dipole_eV": "How far joining raises the film's levels against the substrate's, from where a common vacuum level puts them.", "standard_errors": "Rough allowances for tied endings, a field in a slab, charge in r²SCAN's bands or a semimetal's gap on the k-mesh. They aren't statistical, and leave out the method's own error."}, "search": ["the learned potential PET-MAD, with D3's dispersion, relaxed 32 placings of 2 pairs of endings, and has a work of separation of 2.76 J/m² for this one", "Zn₂SnO₄ ends, before relaxing and in one cell of its face, in Sn₂O₄, Zn₄O₄ at 1.7 Å", "Co₂MnSn ends, before relaxing and in one cell of its face, in Co₂MnSn, Co₂MnSn at 2.1 Å", "Zn₂SnO₄'s indices are on its ordered cell's axes, and its (010) is the (110) face of its parent spinel", "the potential has no spin, and was given Ni in place of Co and Cr in place of Mn", "in the search, magnetic Co₂MnSn kept its bulk's structure throughout"], "other_endings": ["in the same DFT with Zn₂SnO₄ ending in Zn₄O₄, Sn₂O₄ at 1.6 Å, which ranks 0.71 J/m² behind: electron barrier 0.38 eV, hole barrier 2.43 eV, dipole −0.16 eV and work of separation 1.44 J/m², with a bare ionisation energy of 7.14 eV for Zn₂SnO₄ and Mn–O nearest across (its joined cell's furthest atom, of O, moved 0.23 Å)"], "bonding": "shortest distance across 1.94 Å (Mn–O, the film's atom first); contacts within 1.17 times their covalent radii and 0.7 Å of both atoms' shortest: Mn–O 3.9 per nm² at 1.94–1.97 Å, Sn–O 3.9 per nm² at 2.12–2.15 Å, Co–Sn 7.7 per nm² at 2.62–2.66 Å", "magnetism": ["bulk Co₂MnSn is ferromagnetic, with 1.0 µB on Co and 3.4 µB on Mn and 5.2 µB for each formula unit, which came lowest from 10 collinear starts in VASP's r²SCAN before it was relaxed, by 96 meV for each magnetic atom; longer and non-collinear orders weren't tried, and the real crystal's may differ", "in our DFT code's spheres, which differ from VASP's, its magnetic atoms nearest the interface have 1.0 to 1.7 µB on Co and 3.2 to 3.3 µB on Mn, against 1.7 µB on Co and 3.6 µB on Mn at the bare face; inside the slab they have 1.1 µB on Co and 3.4 µB on Mn", "with spins started as in the bulk, the joined cell has 70.3 µB, and its parts 70.7"], "moments_of_the_structures_atoms_bohr_magnetons": [-0.0, -0.0, -0.0, -0.0, 0.0, -0.0, 0.0, -0.0, 0.0, -0.0, 0.0, -0.0, 0.0, -0.0, 0.0, 0.0, 0.0, -0.0, -0.0, -0.0, -0.0, -0.0, -0.0, -0.0, -0.0, -0.0, -0.0, -0.0, -0.0, -0.0, 0.0, 0.0, -0.0, -0.0, -0.0, -0.0, -0.0, -0.0, -0.0, -0.0, 0.0, 0.0, -0.0, -0.0, -0.0, 0.0, 0.0, 0.0, 0.0, 0.0, 0.0, 0.0, -0.0, -0.0, 0.0, 0.0, 0.0, 0.0, 0.0, 0.0, 0.0, 0.0, 0.0, 0.0, 0.0, 0.0, 0.0, 0.0, 0.0, 0.0, 0.0, 0.0, 0.0, 0.0, 0.0, 0.0, 0.0, 0.0, 0.0, 0.0, 0.0, 0.0, 0.0, 0.0, -0.0, -0.0, 0.0, 0.0, 0.0, 0.0, 0.0, 0.0, 0.0, 0.0, 0.0, 0.0, -0.0, 0.0, 0.0, 0.0, 0.0, 0.0, 0.01, 0.0, 0.01, 0.0, -0.0, 0.09, 0.0, 0.01, -0.0, 0.13, 1.6, 1.6, 3.77, -0.06, 1.14, 1.14, 3.42, -0.05, 1.09, 1.09, 3.41, -0.05, 1.13, 1.13, 3.46, -0.05, 1.2, 1.2, 3.58, -0.05, 1.67, 1.67, 3.22, -0.02, 1.6, 1.6, 3.77, -0.06, 1.13, 1.13, 3.42, -0.05, 1.1, 1.09, 3.38, -0.05, 1.12, 1.12, 3.5, -0.05, 1.21, 1.22, 3.37, -0.05, 1.0, 1.17, 3.29, -0.02], "structure": {"cell_A": [[5.984, 0.0, 0.0], [0.0, 8.66, 0.0], [0.0, 0.0, 50.4]], "symbols": "Zn Zn Zn Zn O O O O O O Sn Sn O O Zn Zn Zn Zn O O O O O O Sn Sn O O Zn Zn Zn Zn O O O O O O Sn Sn O O Zn Zn Zn Zn O O O O O O Sn Sn O O Zn Zn Zn Zn O O O O O O Sn Sn O O Zn Zn Zn Zn O O O O O O Sn Sn O O Zn Zn Zn Zn O O O O O O Sn Sn O O Zn Zn Zn Zn O O O O O O Sn Sn O O Co Co Mn Sn Co Co Mn Sn Co Co Mn Sn Co Co Mn Sn Co Co Mn Sn Co Co Mn Sn Co Co Mn Sn Co Co Mn Sn Co Co Mn Sn Co Co Mn Sn Co Co Mn Sn Co Co Mn Sn", "substrate_atoms": 112, "positions_from_the_learned_potential_A": [[1.5, 6.5, 7.62], [4.49, 6.49, 7.62], [0.0, 3.57, 7.82], [2.99, 0.75, 7.82], [1.45, 8.42, 7.39], [1.54, 4.57, 7.39], [4.53, 8.42, 7.39], [4.45, 4.57, 7.39], [2.99, 6.36, 8.94], [0.0, 6.63, 8.94], [2.99, 4.29, 8.78], [0.0, 0.03, 8.78], [2.99, 2.26, 8.96], [5.98, 2.07, 8.96], [4.49, 2.16, 10.48], [1.5, 2.16, 10.48], [2.99, 7.51, 10.51], [0.0, 5.48, 10.51], [4.38, 4.27, 10.43], [4.59, 0.06, 10.42], [1.6, 4.27, 10.42], [1.39, 0.06, 10.42], [5.98, 2.04, 11.9], [2.99, 2.29, 11.9], [0.0, 0.0, 11.98], [2.99, 4.33, 11.98], [0.0, 6.62, 12.09], [2.99, 6.37, 12.09], [1.5, 6.49, 13.54], [4.49, 6.49, 13.54], [0.0, 3.11, 13.54], [2.99, 1.22, 13.54], [1.4, 8.65, 13.54], [1.59, 4.34, 13.54], [4.59, 8.65, 13.54], [4.39, 4.34, 13.54], [2.99, 6.37, 15.0], [5.98, 6.62, 15.0], [2.99, 4.33, 15.1], [5.98, 0.0, 15.1], [2.99, 2.29, 15.21], [5.98, 2.04, 15.21], [4.49, 2.16, 16.66], [1.5, 2.16, 16.66], [2.99, 7.44, 16.66], [0.0, 5.55, 16.66], [4.39, 4.32, 16.66], [4.59, 0.01, 16.66], [1.59, 4.32, 16.66], [1.4, 0.01, 16.66], [0.0, 2.04, 18.11], [2.99, 2.29, 18.11], [0.0, 0.0, 18.22], [2.99, 4.33, 18.22], [5.98, 6.62, 18.33], [2.99, 6.37, 18.33], [1.5, 6.49, 19.78], [4.49, 6.49, 19.78], [5.98, 3.11, 19.78], [2.99, 1.22, 19.78], [1.4, 8.65, 19.78], [1.59, 4.34, 19.78], [4.59, 8.65, 19.78], [4.39, 4.34, 19.78], [2.99, 6.37, 21.23], [5.98, 6.62, 21.23], [2.99, 4.33, 21.34], [0.0, 0.0, 21.34], [2.99, 2.29, 21.44], [0.0, 2.04, 21.44], [4.49, 2.16, 22.9], [1.5, 2.16, 22.9], [2.99, 7.44, 22.9], [0.0, 5.55, 22.9], [4.39, 4.32, 22.9], [4.59, 0.01, 22.9], [1.59, 4.32, 22.9], [1.4, 0.01, 22.9], [0.0, 2.04, 24.35], [2.99, 2.29, 24.35], [0.0, 0.0, 24.46], [2.99, 4.33, 24.46], [0.0, 6.62, 24.56], [2.99, 6.37, 24.56], [1.5, 6.5, 25.99], [4.48, 6.5, 25.99], [0.0, 3.12, 25.96], [2.99, 1.24, 26.01], [1.41, 0.0, 26.01], [1.6, 4.34, 26.04], [4.57, 8.66, 26.01], [4.38, 4.33, 26.04], [2.99, 6.38, 27.51], [5.98, 6.62, 27.43], [2.99, 4.34, 27.58], [0.0, 0.0, 27.53], [2.99, 2.28, 27.77], [5.98, 2.06, 27.62], [4.54, 2.2, 29.08], [1.44, 2.2, 29.08], [2.99, 7.54, 29.09], [0.0, 5.47, 29.01], [4.35, 4.3, 29.18], [4.59, 0.05, 29.09], [1.64, 4.3, 29.18], [1.39, 0.05, 29.09], [5.98, 2.04, 30.48], [2.99, 1.78, 31.15], [0.0, 8.57, 30.64], [2.99, 4.58, 30.76], [5.98, 6.53, 30.59], [2.99, 6.69, 30.9], [1.48, 6.51, 43.01], [4.48, 6.51, 43.01], [5.97, 0.02, 43.01], [2.98, 0.02, 43.01], [4.48, 0.02, 40.96], [1.48, 0.02, 40.96], [2.98, 6.51, 40.96], [5.97, 6.51, 40.96], [1.48, 6.51, 38.91], [4.48, 6.51, 38.91], [5.97, 0.02, 38.91], [2.98, 0.02, 38.91], [4.48, 0.02, 36.86], [1.48, 0.02, 36.86], [2.98, 6.51, 36.86], [5.97, 6.51, 36.86], [1.48, 6.51, 34.8], [4.48, 6.51, 34.8], [5.97, 0.02, 34.8], [2.98, 0.02, 34.8], [4.48, 0.02, 32.75], [1.48, 0.02, 32.75], [2.98, 6.51, 32.75], [5.97, 6.51, 32.75], [1.48, 2.18, 43.01], [4.48, 2.18, 43.01], [5.97, 4.35, 43.01], [2.98, 4.35, 43.01], [4.48, 4.35, 40.96], [1.48, 4.35, 40.96], [2.98, 2.18, 40.96], [5.97, 2.18, 40.96], [1.48, 2.18, 38.91], [4.48, 2.18, 38.91], [5.97, 4.35, 38.91], [2.98, 4.35, 38.91], [4.48, 4.35, 36.86], [1.48, 4.35, 36.86], [2.98, 2.18, 36.86], [5.97, 2.18, 36.86], [1.48, 2.18, 34.8], [4.48, 2.18, 34.8], [5.97, 4.35, 34.8], [2.98, 4.35, 34.8], [4.48, 4.35, 32.75], [1.48, 4.35, 32.75], [2.98, 2.18, 32.75], [5.97, 2.18, 32.75]], "relaxed_positions_A": [[1.5, 6.5, 7.62], [4.49, 6.49, 7.62], [0.0, 3.57, 7.82], [2.99, 0.75, 7.82], [1.45, 8.42, 7.39], [1.54, 4.57, 7.39], [4.53, 8.42, 7.39], [4.45, 4.57, 7.39], [2.99, 6.36, 8.94], [0.0, 6.63, 8.94], [2.99, 4.29, 8.78], [0.0, 0.03, 8.78], [2.99, 2.26, 8.96], [5.98, 2.07, 8.96], [4.49, 2.16, 10.48], [1.5, 2.16, 10.48], [2.99, 7.51, 10.51], [0.0, 5.48, 10.51], [4.38, 4.27, 10.43], [4.59, 0.06, 10.42], [1.6, 4.27, 10.42], [1.39, 0.06, 10.42], [5.98, 2.04, 11.9], [2.99, 2.29, 11.9], [0.0, 0.0, 11.98], [2.99, 4.33, 11.98], [0.0, 6.62, 12.09], [2.99, 6.37, 12.09], [1.5, 6.49, 13.54], [4.49, 6.49, 13.54], [0.0, 3.11, 13.54], [2.99, 1.22, 13.54], [1.4, 8.65, 13.54], [1.59, 4.34, 13.54], [4.59, 8.65, 13.54], [4.39, 4.34, 13.54], [2.99, 6.37, 15.0], [5.98, 6.62, 15.0], [2.99, 4.33, 15.1], [5.98, 0.0, 15.1], [2.99, 2.29, 15.21], [5.98, 2.04, 15.21], [4.49, 2.16, 16.66], [1.5, 2.16, 16.66], [2.99, 7.44, 16.66], [0.0, 5.55, 16.66], [4.39, 4.32, 16.66], [4.59, 0.01, 16.66], [1.59, 4.32, 16.66], [1.4, 0.01, 16.66], [0.0, 2.04, 18.11], [2.99, 2.29, 18.11], [0.0, 0.0, 18.22], [2.99, 4.33, 18.22], [5.98, 6.62, 18.33], [2.99, 6.37, 18.33], [1.5, 6.49, 19.78], [4.49, 6.49, 19.78], [5.98, 3.11, 19.78], [2.99, 1.22, 19.78], [1.4, 8.65, 19.78], [1.59, 4.34, 19.78], [4.59, 8.65, 19.78], [4.39, 4.34, 19.78], [2.99, 6.37, 21.23], [5.98, 6.62, 21.23], [2.99, 4.33, 21.34], [0.0, 0.0, 21.34], [2.99, 2.29, 21.44], [0.0, 2.04, 21.44], [4.49, 2.16, 22.9], [1.5, 2.16, 22.9], [2.99, 7.44, 22.9], [0.0, 5.55, 22.9], [4.39, 4.32, 22.9], [4.59, 0.01, 22.9], [1.59, 4.32, 22.9], [1.4, 0.01, 22.9], [0.0, 2.04, 24.35], [2.99, 2.29, 24.35], [0.0, 0.0, 24.46], [2.99, 4.33, 24.46], [0.0, 6.62, 24.56], [2.99, 6.37, 24.56], [1.5, 6.5, 26.01], [4.49, 6.5, 26.01], [0.0, 3.11, 26.01], [2.99, 1.24, 26.02], [1.41, 0.01, 26.0], [1.6, 4.34, 26.02], [4.58, 8.67, 26.0], [4.39, 4.34, 26.02], [2.99, 6.36, 27.46], [5.99, 6.64, 27.43], [3.0, 4.33, 27.58], [0.0, 0.04, 27.53], [2.99, 2.29, 27.7], [5.99, 2.07, 27.68], [4.47, 2.18, 29.17], [1.52, 2.19, 29.17], [2.99, 7.48, 29.07], [0.01, 5.46, 29.01], [4.36, 4.34, 29.16], [4.59, 0.01, 29.08], [1.65, 4.34, 29.18], [1.4, 0.02, 29.08], [5.98, 1.97, 30.5], [2.99, 2.3, 30.65], [-0.0, 8.51, 30.6], [3.02, 4.5, 30.78], [5.98, 6.49, 30.63], [2.98, 6.61, 30.81], [1.48, 6.53, 43.12], [4.47, 6.53, 43.12], [5.97, 0.04, 43.12], [2.97, 0.04, 43.12], [4.47, 0.04, 41.07], [1.48, 0.04, 41.07], [2.97, 6.53, 41.07], [5.97, 6.53, 41.07], [1.48, 6.53, 39.01], [4.47, 6.53, 39.01], [5.97, 0.04, 39.01], [2.97, 0.04, 39.01], [4.49, 0.03, 36.92], [1.46, 0.03, 36.92], [2.97, 6.54, 36.94], [5.97, 6.54, 36.93], [1.49, 6.53, 34.82], [4.45, 6.53, 34.82], [5.96, 0.03, 34.84], [2.97, 0.05, 34.88], [4.41, 0.02, 32.71], [1.53, 0.02, 32.72], [2.97, 6.53, 32.75], [5.96, 6.39, 32.75], [1.48, 2.2, 43.12], [4.47, 2.2, 43.12], [5.97, 4.37, 43.12], [2.97, 4.37, 43.12], [4.47, 4.37, 41.07], [1.48, 4.37, 41.07], [2.97, 2.2, 41.07], [5.97, 2.2, 41.07], [1.48, 2.2, 39.01], [4.47, 2.2, 39.01], [5.97, 4.37, 39.01], [2.97, 4.37, 39.01], [4.5, 4.36, 36.96], [1.45, 4.36, 36.96], [2.97, 2.19, 36.93], [5.97, 2.18, 36.91], [1.47, 2.19, 34.76], [4.47, 2.19, 34.76], [5.97, 4.35, 34.93], [2.97, 4.36, 34.94], [4.5, 4.34, 32.94], [1.45, 4.34, 32.92], [2.98, 2.21, 32.62], [5.96, 2.29, 32.63]], "largest_force_eV_per_A": 0.058}, "notes_on_the_results": {"warnings": ["The Fermi level has reached r²SCAN's own conduction band, whose carriers hold it back, so the barriers are less sure. The edges are read just behind the relaxed atoms."]}, "run_times": ["structure search with the learned potential PET-MAD and D3 (160 atoms): 465 s on 16 vCPUs (AMD EPYC).", "r²SCAN+rVV10 potentials and edges of a bulk crystal in our DFT code (14 atoms): 10 s on 16 vCPUs (AMD EPYC).", "HSE06 band edges of a bulk crystal in our DFT code (14 atoms): 15 s on 16 vCPUs (AMD EPYC).", "r²SCAN+rVV10 relaxation of a slab in our DFT code, 6 runs (48 to 160 atoms): 125 to 4,108 s each on 16 vCPUs (AMD EPYC).", "r²SCAN+rVV10 single point of a slab in our DFT code, 2 runs (160 atoms): 570 to 650 s each on 60 vCPUs (AMD EPYC, Intel Xeon).", "r²SCAN+rVV10 single point of a slab in our DFT code, 3 runs (48 to 112 atoms): 98 to 132 s each on 16 vCPUs (AMD EPYC)."]}